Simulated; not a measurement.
{"subject": "A substitution in water: the Si–O bond of Si(OSiH₃)₃–OH, attacked in water by water, with 3 further water molecules", "context": "The cluster is a free molecule that stands for one site of SiO₂, with no lattice to hold it. The etchant is met in rinses and every aqueous bath. Clusters and etchants are crossed systematically, so this needn't be a workable etch, and one step's rate isn't a film's etch rate.", "cluster_smiles": "[SiH3]O[Si:1](O[SiH3])(O[SiH3])[OH:2]", "etchant_smiles": "[OH2:3]", "numbered_atoms": "1 is the centre, 2 leaves it, and 3 or an atom like it attacks. Protons on N, O, S and halogens are free to move, so the names are of the starting forms.", "total_charge": 0, "method": {"search": "A learned potential (OrbMol-v2), with a correction for the solvent that we fitted to DFT, searched at random for the complexes, intermediates and saddles, with protons passing directly or by way of the other molecules. It kept only paths on which the named etchant breaks the named bond, though a water may bind the centre too, and which leave the cluster's other bonds whole. So an attack by another of the molecules, on another bond or on a capping group may be faster. Most of that search ran on a quicker network that we taught to copy the potential, which then refined the lowest. All structures are closed shells, so no path by way of radicals, or of the solid's own electrons and holes, was searched.", "structures_and_vibrations": "B3LYP-D4 in PySCF, in a C-PCM continuum of water with SMD's radii (but at least 2 Å for metals), then converged the lowest candidates, followed each saddle downhill to both its ends by relaxations in short steps, and gave the vibrations, by differences of its forces. Its basis is def2-SVP on H to F, and def2-TZVP on heavier atoms without the main groups' f functions, with diffuse functions on N, chalcogens and halogens. Every structure, vibration and energy here is from DFT or beyond. ", "energies": "Final energies are single points by PySCF, in the def2-TZVPD basis with density fitting, in SMD's continuum of water at 25 °C, with SMD18's radii for Br and I and at least 2 Å for each metal. Elements past Kr have def2's scalar-relativistic core potentials, and there is no other relativity, no spin–orbit coupling and no counterpoise correction. The second continuum is C-PCM, with 1.2 times the van der Waals radii (1.32 Å for H, and at least 2.4 Å for metals) and no surface tensions. The values in a vacuum are on the same structures. There most ions with two or more negative charges don't bind their last electrons, which only the basis holds in.", "charges_and_bond_orders": "Charges, Wiberg's bond orders (both in intrinsic atomic orbitals) and frontier levels are ωB97M-V's in SMD. Atoms are numbered by their lines in that point's own structure, and angles are in degrees.", "free_energies": "A free energy adds to each method's energy the zero-point and thermal terms of a rigid rotor and harmonic oscillator, with Grimme's free-rotor entropy for soft modes, at 1 mol/L. Each state is the lowest arrangement that was found for it, with no symmetry number or entropy of conformers, so values are for one bond. Changes of conformer and of hydrogen bonds, the moves of protons away from an intermediate's centre or within the reactants' and products' complexes, and a metal's uptake of water are all taken to be fast.", "barriers_and_rates": "The barrier is the largest rise in free energy along the path, from the separate reactants, their complex, or any intermediate that is reached before that rise's top. B3LYP-D4, with estimated thermal terms, judges which minima off the path are so reached. But where such a minimum seemed deep enough to raise the barrier, and its way in lay within about 30 kJ/mol of that top, ωB97M-V at 25 °C settles it for all methods. Every method's barrier is along the path that is lowest by ωB97M-V, which needn't be its own lowest. Rates are Eyring's, with no tunnelling or recrossing. The continuum is that of pure water at 25 °C at every temperature, which is a rough stand-in for a hot or concentrated bath, and its own entropy is counted in the energy. Bringing molecules together costs a gas's entropy here, so a barrier from the separate reactants probably grows too fast with temperature, by roughly 15 kJ/mol in 100 K, and these rates give no reliable activation energy."}, "known_errors": "These calculations missed their check against measurements, in every method. On 31 measured rates of molecules in water, ωB97M-V's barriers are 13 kJ/mol (17%) off on average, which is over a hundredfold in rate. It orders 49 of 53 clearly different pairs of molecules' rates rightly, but its differences are about as far off as the measured ones are large. Against 19 etch rates of Si, Ge and their compounds, each taken as one site's barrier, it's 27 kJ/mol (30%) off, and orders only 16 of 21 clear pairs rightly, so it doesn't predict selectivities. Its 22 activation energies are 30 kJ/mol (51%) too low on average. No molecule tested an oxidation, fluoride's attack on Si, or any bond of Si or Ge but Si–O, and nothing tested HfO₂, ZrO₂, a low-k film or any III–V compound but AlN. For Si–O bonds, ωB97M-V's barriers are 13 kJ/mol (19%) too high on average for four methylsiloxanes with H₃O⁺ and OH⁻, but 30 (30%) too low against six etch rates of silica. In our own tests, three new searches in place of the one, with an earlier and less thorough way of following them up, moved 102 barriers by 4 kJ/mol (6%) on average, 13 of them by over 10, and by at most 26. Converging and vibrating the structures again in a triple-zeta basis on every atom moved 21 smaller cases' barriers by 1.2 kJ/mol (1.4%) on average, and by at most 4. The forces leave out the grid's response. Adding it, on a finer grid, moved 34 structures' free energies by 0.3 kJ/mol on average (0.4% of a typical barrier), and by at most 3.", "separate_reactants": {"about": "The zero of every level is the cluster alone at 1 mol/L, and the etchant together with its waters at 13.8 mol/L, which is pure water's 55.3 shared among such clusters, each in the continuum.", "cluster": {"centre": "Si2", "centre's_charge": 1.96, "centre's_neighbours": [{"atoms": "Si2–O1", "group": "OH, which leaves", "length_ang": 1.63, "bond_order": 0.76, "charge": -0.91, "hydrogen_bonds_accepted": 0}, {"atoms": "Si2–O3", "group": "O(Si)", "length_ang": 1.622, "bond_order": 0.72, "charge": -1.02, "hydrogen_bonds_accepted": 0, "angle_from_the_leaving_atom": 111}, {"atoms": "Si2–O5", "group": "O(Si)", "length_ang": 1.616, "bond_order": 0.73, "charge": -1.02, "hydrogen_bonds_accepted": 0, "angle_from_the_leaving_atom": 106}, {"atoms": "Si2–O7", "group": "O(Si)", "length_ang": 1.622, "bond_order": 0.72, "charge": -1.02, "hydrogen_bonds_accepted": 0, "angle_from_the_leaving_atom": 111}], "highest_filled_eV": -11.045, "lowest_empty_eV": 0.694}, "etchant_with_its_waters": {"molecules": "4 H₂O", "highest_filled_eV": -11.552}}, "mechanism": "associative: the centre takes a new group, and the bond breaks afterwards", "lowest_path_found": [{"point": "the reactants' complex", "molecules": "Si₄H₁₀O₄ + 4 H₂O", "free_energy_at_25_C_kJ_per_mol": {"ωB97M-V": 15.9, "PBE0-D3(BJ)": 11.7, "r²SCAN-D4": 10.6, "LC-ωPBE-D3(BJ)": 15.4, "ωB97M-V in C-PCM": 18.9}, "energy_without_thermal_terms_by_ωB97M-V_kJ_per_mol": -35.6, "centre": "Si3", "centre's_charge": 1.94, "centre's_neighbours": [{"atoms": "Si3–O8", "group": "OH, which leaves", "length_ang": 1.624, "bond_order": 0.77, "charge": -0.91, "hydrogen_bonds_accepted": 1}, {"atoms": "Si3–O2", "group": "O(Si)", "length_ang": 1.621, "bond_order": 0.73, "charge": -1.01, "hydrogen_bonds_accepted": 0, "angle_from_the_leaving_atom": 111}, {"atoms": "Si3–O4", "group": "O(Si)", "length_ang": 1.616, "bond_order": 0.74, "charge": -1.01, "hydrogen_bonds_accepted": 0, "angle_from_the_leaving_atom": 108}, {"atoms": "Si3–O6", "group": "O(Si)", "length_ang": 1.636, "bond_order": 0.7, "charge": -1.01, "hydrogen_bonds_accepted": 1, "angle_from_the_leaving_atom": 110}]}, {"point": "saddle 1", "what": "Between the two ends of its descents, Si3–O11 forms.", "unstable_mode_per_cm": "91i", "that_mode_mostly_changes": ["Si3–O11"], "free_energy_at_25_C_kJ_per_mol": {"ωB97M-V": 53.6, "PBE0-D3(BJ)": 61.7, "r²SCAN-D4": 54.1, "LC-ωPBE-D3(BJ)": 61.1, "ωB97M-V in C-PCM": 57.0}, "energy_without_thermal_terms_by_ωB97M-V_kJ_per_mol": -7.6, "note": "By ωB97M-V, with the thermal terms, it lies under a neighbouring minimum, and so is no barrier from that side.", "centre": "Si3", "centre's_charge": 1.88, "centre's_neighbours": [{"atoms": "Si3–O8", "group": "OH, which leaves", "length_ang": 1.634, "bond_order": 0.78, "charge": -0.91, "hydrogen_bonds_accepted": 0}, {"atoms": "Si3–O2", "group": "O(Si)", "length_ang": 1.646, "bond_order": 0.69, "charge": -1.02, "hydrogen_bonds_accepted": 0, "angle_from_the_leaving_atom": 119}, {"atoms": "Si3–O4", "group": "O(Si)", "length_ang": 1.645, "bond_order": 0.69, "charge": -1.02, "hydrogen_bonds_accepted": 0, "angle_from_the_leaving_atom": 119}, {"atoms": "Si3–O6", "group": "O(Si)", "length_ang": 1.688, "bond_order": 0.61, "charge": -1.02, "hydrogen_bonds_accepted": 0, "angle_from_the_leaving_atom": 98}, {"atoms": "Si3–O11", "group": "OH₂", "length_ang": 2.255, "bond_order": 0.23, "charge": -0.74, "hydrogen_bonds_accepted": 0, "angle_from_the_leaving_atom": 86}]}, {"point": "intermediate 1", "what": "an adduct", "molecules": "Si₄H₁₂O₅ + 3 H₂O", "free_energy_at_25_C_kJ_per_mol": {"ωB97M-V": 54.5, "PBE0-D3(BJ)": 58.8, "r²SCAN-D4": 50.9, "LC-ωPBE-D3(BJ)": 58.4, "ωB97M-V in C-PCM": 55.9}, "energy_without_thermal_terms_by_ωB97M-V_kJ_per_mol": -11.1, "centre": "Si3", "centre's_charge": 1.87, "centre's_neighbours": [{"atoms": "Si3–O8", "group": "OH, which leaves", "length_ang": 1.675, "bond_order": 0.7, "charge": -0.87, "hydrogen_bonds_accepted": 1}, {"atoms": "Si3–O2", "group": "O(Si)", "length_ang": 1.657, "bond_order": 0.68, "charge": -1.02, "hydrogen_bonds_accepted": 0, "angle_from_the_leaving_atom": 119}, {"atoms": "Si3–O4", "group": "O(Si)", "length_ang": 1.718, "bond_order": 0.59, "charge": -1.03, "hydrogen_bonds_accepted": 0, "angle_from_the_leaving_atom": 94}, {"atoms": "Si3–O6", "group": "O(Si)", "length_ang": 1.653, "bond_order": 0.68, "charge": -1.01, "hydrogen_bonds_accepted": 0, "angle_from_the_leaving_atom": 119}, {"atoms": "Si3–O12", "group": "OH₂", "length_ang": 1.965, "bond_order": 0.36, "charge": -0.7, "hydrogen_bonds_accepted": 0, "angle_from_the_leaving_atom": 85}]}, {"point": "saddle 2", "what": "Between the two ends of its descents, H26 moves from O10 to O11.", "unstable_mode_per_cm": "370i", "that_mode_mostly_changes": ["O11–H26", "O10–H26"], "free_energy_at_25_C_kJ_per_mol": {"ωB97M-V": 77.8, "PBE0-D3(BJ)": 75.1, "r²SCAN-D4": 65.9, "LC-ωPBE-D3(BJ)": 75.2, "ωB97M-V in C-PCM": 83.6}, "energy_without_thermal_terms_by_ωB97M-V_kJ_per_mol": 18.0, "note": "By ωB97M-V, with the thermal terms, it lies under a neighbouring minimum, and so is no barrier from that side.", "centre": "Si3", "centre's_charge": 1.87, "centre's_neighbours": [{"atoms": "Si3–O8", "group": "OH, which leaves", "length_ang": 1.676, "bond_order": 0.71, "charge": -0.9, "hydrogen_bonds_accepted": 0}, {"atoms": "Si3–O2", "group": "O(Si)", "length_ang": 1.739, "bond_order": 0.56, "charge": -1.03, "hydrogen_bonds_accepted": 0, "angle_from_the_leaving_atom": 91}, {"atoms": "Si3–O4", "group": "O(Si)", "length_ang": 1.759, "bond_order": 0.54, "charge": -1.01, "hydrogen_bonds_accepted": 1, "angle_from_the_leaving_atom": 92}, {"atoms": "Si3–O6", "group": "O(Si)", "length_ang": 1.673, "bond_order": 0.65, "charge": -1.01, "hydrogen_bonds_accepted": 0, "angle_from_the_leaving_atom": 122}, {"atoms": "Si3–O10", "group": "OH₂", "length_ang": 1.749, "bond_order": 0.55, "charge": -0.74, "hydrogen_bonds_accepted": 0, "angle_from_the_leaving_atom": 121}], "other_changing_bonds": [{"atoms": "O10–H26", "length_ang": 1.169, "bond_order": 0.44}, {"atoms": "O11–H26", "length_ang": 1.242, "bond_order": 0.39}]}, {"point": "intermediate 2", "what": "an adduct", "molecules": "Si₄H₁₁O₅⁻ + H₃O⁺ + 2 H₂O", "free_energy_at_25_C_kJ_per_mol": {"ωB97M-V": 81.7, "PBE0-D3(BJ)": 77.0, "r²SCAN-D4": 68.4, "LC-ωPBE-D3(BJ)": 81.0, "ωB97M-V in C-PCM": 87.0}, "energy_without_thermal_terms_by_ωB97M-V_kJ_per_mol": 13.8, "centre": "Si3", "centre's_charge": 1.86, "centre's_neighbours": [{"atoms": "Si3–O8", "group": "OH, which leaves", "length_ang": 1.694, "bond_order": 0.67, "charge": -0.87, "hydrogen_bonds_accepted": 1}, {"atoms": "Si3–O2", "group": "O(Si)", "length_ang": 1.752, "bond_order": 0.56, "charge": -1.02, "hydrogen_bonds_accepted": 0, "angle_from_the_leaving_atom": 92}, {"atoms": "Si3–O4", "group": "O(Si)", "length_ang": 1.796, "bond_order": 0.49, "charge": -0.97, "hydrogen_bonds_accepted": 1, "angle_from_the_leaving_atom": 88}, {"atoms": "Si3–O6", "group": "O(Si)", "length_ang": 1.677, "bond_order": 0.64, "charge": -1.01, "hydrogen_bonds_accepted": 0, "angle_from_the_leaving_atom": 120}, {"atoms": "Si3–O10", "group": "OH", "length_ang": 1.694, "bond_order": 0.67, "charge": -0.86, "hydrogen_bonds_accepted": 1, "angle_from_the_leaving_atom": 120}], "imaginary_modes_counted_as_real_per_cm": ["2i"]}, {"point": "saddle 3", "what": "Between the two ends of its descents, H28 moves from O11 to O8.", "unstable_mode_per_cm": "423i", "that_mode_mostly_changes": ["O11–H28", "O8–H28"], "free_energy_at_25_C_kJ_per_mol": {"ωB97M-V": 75.7, "PBE0-D3(BJ)": 73.2, "r²SCAN-D4": 63.4, "LC-ωPBE-D3(BJ)": 73.6, "ωB97M-V in C-PCM": 81.3}, "energy_without_thermal_terms_by_ωB97M-V_kJ_per_mol": 19.2, "note": "By ωB97M-V, with the thermal terms, it lies under a neighbouring minimum, and so is no barrier from that side.", "centre": "Si3", "centre's_charge": 1.87, "centre's_neighbours": [{"atoms": "Si3–O8", "group": "OH₂, which leaves", "length_ang": 1.746, "bond_order": 0.55, "charge": -0.75, "hydrogen_bonds_accepted": 0}, {"atoms": "Si3–O2", "group": "O(Si)", "length_ang": 1.76, "bond_order": 0.54, "charge": -1.01, "hydrogen_bonds_accepted": 1, "angle_from_the_leaving_atom": 86}, {"atoms": "Si3–O4", "group": "O(Si)", "length_ang": 1.673, "bond_order": 0.65, "charge": -1.01, "hydrogen_bonds_accepted": 0, "angle_from_the_leaving_atom": 117}, {"atoms": "Si3–O6", "group": "O(Si)", "length_ang": 1.739, "bond_order": 0.56, "charge": -1.03, "hydrogen_bonds_accepted": 0, "angle_from_the_leaving_atom": 87}, {"atoms": "Si3–O10", "group": "OH", "length_ang": 1.676, "bond_order": 0.71, "charge": -0.9, "hydrogen_bonds_accepted": 0, "angle_from_the_leaving_atom": 121}], "other_changing_bonds": [{"atoms": "O8–H28", "length_ang": 1.183, "bond_order": 0.43}, {"atoms": "O11–H28", "length_ang": 1.226, "bond_order": 0.4}]}, {"point": "intermediate 3", "what": "an adduct", "molecules": "Si₄H₁₂O₅ + 3 H₂O", "free_energy_at_25_C_kJ_per_mol": {"ωB97M-V": 52.4, "PBE0-D3(BJ)": 59.9, "r²SCAN-D4": 51.9, "LC-ωPBE-D3(BJ)": 58.5, "ωB97M-V in C-PCM": 57.4}, "energy_without_thermal_terms_by_ωB97M-V_kJ_per_mol": -11.7, "centre": "Si3", "centre's_charge": 1.87, "centre's_neighbours": [{"atoms": "Si3–O8", "group": "OH₂, which leaves", "length_ang": 2.024, "bond_order": 0.33, "charge": -0.71, "hydrogen_bonds_accepted": 0}, {"atoms": "Si3–O2", "group": "O(Si)", "length_ang": 1.716, "bond_order": 0.57, "charge": -1.02, "hydrogen_bonds_accepted": 0, "angle_from_the_leaving_atom": 176}, {"atoms": "Si3–O4", "group": "O(Si)", "length_ang": 1.659, "bond_order": 0.68, "charge": -1.02, "hydrogen_bonds_accepted": 0, "angle_from_the_leaving_atom": 83}, {"atoms": "Si3–O6", "group": "O(Si)", "length_ang": 1.659, "bond_order": 0.68, "charge": -1.02, "hydrogen_bonds_accepted": 0, "angle_from_the_leaving_atom": 83}, {"atoms": "Si3–O12", "group": "OH", "length_ang": 1.65, "bond_order": 0.75, "charge": -0.91, "hydrogen_bonds_accepted": 0, "angle_from_the_leaving_atom": 89}]}, {"point": "saddle 4", "what": "Between the two ends of its descents, Si3–O8 breaks.", "unstable_mode_per_cm": "110i", "that_mode_mostly_changes": ["Si3–O8"], "free_energy_at_25_C_kJ_per_mol": {"ωB97M-V": 48.7, "PBE0-D3(BJ)": 54.8, "r²SCAN-D4": 49.1, "LC-ωPBE-D3(BJ)": 52.2, "ωB97M-V in C-PCM": 51.7}, "energy_without_thermal_terms_by_ωB97M-V_kJ_per_mol": -4.2, "note": "By ωB97M-V, with the thermal terms, it lies under a neighbouring minimum, and so is no barrier from that side.", "centre": "Si3", "centre's_charge": 1.88, "centre's_neighbours": [{"atoms": "Si3–O8", "group": "OH₂, which leaves", "length_ang": 2.249, "bond_order": 0.23, "charge": -0.75, "hydrogen_bonds_accepted": 0}, {"atoms": "Si3–O2", "group": "O(Si)", "length_ang": 1.637, "bond_order": 0.71, "charge": -1.01, "hydrogen_bonds_accepted": 0, "angle_from_the_leaving_atom": 81}, {"atoms": "Si3–O4", "group": "O(Si)", "length_ang": 1.678, "bond_order": 0.63, "charge": -1.02, "hydrogen_bonds_accepted": 0, "angle_from_the_leaving_atom": 178}, {"atoms": "Si3–O6", "group": "O(Si)", "length_ang": 1.641, "bond_order": 0.7, "charge": -1.01, "hydrogen_bonds_accepted": 0, "angle_from_the_leaving_atom": 82}, {"atoms": "Si3–O11", "group": "OH", "length_ang": 1.657, "bond_order": 0.72, "charge": -0.87, "hydrogen_bonds_accepted": 1, "angle_from_the_leaving_atom": 81}], "other_imaginary_modes_counted_as_real_per_cm": ["26i"]}, {"point": "the products' complex", "molecules": "Si₄H₁₀O₄ + 4 H₂O", "free_energy_at_25_C_kJ_per_mol": {"ωB97M-V": 17.8, "PBE0-D3(BJ)": 13.3, "r²SCAN-D4": 12.5, "LC-ωPBE-D3(BJ)": 17.0, "ωB97M-V in C-PCM": 21.7}, "energy_without_thermal_terms_by_ωB97M-V_kJ_per_mol": -36.3, "centre": "Si3", "centre's_charge": 1.94, "centre's_neighbours": [{"atoms": "Si3–O8", "group": "OH₂, which leaves", "length_ang": 3.637, "bond_order": 0, "charge": -0.77, "hydrogen_bonds_accepted": 1}, {"atoms": "Si3–O2", "group": "O(Si)", "length_ang": 1.615, "bond_order": 0.74, "charge": -1.01, "hydrogen_bonds_accepted": 0}, {"atoms": "Si3–O4", "group": "O(Si)", "length_ang": 1.62, "bond_order": 0.73, "charge": -1.01, "hydrogen_bonds_accepted": 0}, {"atoms": "Si3–O6", "group": "O(Si)", "length_ang": 1.636, "bond_order": 0.7, "charge": -1.01, "hydrogen_bonds_accepted": 1}, {"atoms": "Si3–O11", "group": "OH", "length_ang": 1.625, "bond_order": 0.77, "charge": -0.91, "hydrogen_bonds_accepted": 1}], "imaginary_modes_counted_as_real_per_cm": ["19i"]}], "barrier": {"at_25_C_kJ_per_mol": {"ωB97M-V": 81.7, "PBE0-D3(BJ)": 77.0, "r²SCAN-D4": 68.4, "LC-ωPBE-D3(BJ)": 81.0, "ωB97M-V in C-PCM": 87.0}, "range_over_the_methods_kJ_per_mol": 18.6, "that_range_as_percent_of_ωB97M-V's_barrier": 23, "by_ωB97M-V_it_runs": "from the separate reactants to intermediate 2", "its_parts_by_ωB97M-V_kJ_per_mol": {"energy_in_a_vacuum": 6.2, "the_continuum": 7.6, "zero_point_energy": 14.4, "thermal_enthalpy": -6.7, "minus_T_times_entropy": 60.2}, "the_same_rise_by_the_structures'_B3LYP-D4_kJ_per_mol": 87.6}, "rates": [{"celsius": 25, "barrier_by_ωB97M-V_kJ_per_mol": 81.7, "log10_of_the_rate_per_second_in_pure_water": {"ωB97M-V": -1.5, "PBE0-D3(BJ)": -0.7, "r²SCAN-D4": 0.8, "LC-ωPBE-D3(BJ)": -1.4, "ωB97M-V in C-PCM": -2.4}}, {"celsius": 80, "barrier_by_ωB97M-V_kJ_per_mol": 92.5, "log10_of_the_rate_per_second_in_pure_water": {"ωB97M-V": -0.8, "PBE0-D3(BJ)": -0.1, "r²SCAN-D4": 1.1, "LC-ωPBE-D3(BJ)": -0.7, "ωB97M-V in C-PCM": -1.6}}, {"celsius": 160, "barrier_by_ωB97M-V_kJ_per_mol": 108.3, "log10_of_the_rate_per_second_in_pure_water": {"ωB97M-V": -0.1, "PBE0-D3(BJ)": 0.5, "r²SCAN-D4": 1.5, "LC-ωPBE-D3(BJ)": 0.0, "ωB97M-V in C-PCM": -0.7}}], "other_saddles_or_held_points": {"about": "These are the structures' own B3LYP-D4 energies, with no thermal terms, above the reactants' complex. None is on the paths above.", "list": [{"between": ["the products' complex", "intermediate 2"], "is_a_saddle": true, "energy_kJ_per_mol": 80.4, "changing_bonds_ang": ["O–H 1.46", "O–H 1.05", "O–H 1.18", "O–H 1.24"]}, {"between": ["the reactants' complex", "intermediate 2"], "is_a_saddle": true, "energy_kJ_per_mol": 81.7, "changing_bonds_ang": ["O–H 1.27", "O–H 1.03", "O–H 1.16", "O–H 1.54"]}, {"between": ["intermediate 3", "intermediate 1"], "is_a_saddle": true, "energy_kJ_per_mol": 84.9, "changing_bonds_ang": ["O–H 1.61", "O–H 1.17", "O–H 1.24"]}, {"between": ["the reactants' complex", "intermediate 3"], "is_a_saddle": true, "energy_kJ_per_mol": 86.2, "changing_bonds_ang": ["O–H 1.50", "O–H 1.03", "O–H 1.18", "O–H 1.04", "O–H 1.24", "O–H 1.50"]}]}, "starts_in_the_search": 10057, "series": ["Si–OH, with OH or OSiH₃ on the centre, in which what changes is the number of OSiH₃ groups on the centre", "Si(OSiH₃)₃–OH with each etchant"], "structures_ang": {"the separate cluster": ["O -2.136 1.673 -0.412", "Si -0.853 0.694 -0.181", "O -0.679 -0.334 -1.424", "Si -0.400 -1.881 -1.924", "O -1.164 -0.119 1.180", "Si -0.639 -0.753 2.608", "O 0.509 1.562 -0.025", "Si 2.131 1.660 -0.311", "H -2.162 2.243 -1.194", "H -0.120 -2.741 -0.749", "H 0.766 -1.879 -2.837", "H -1.598 -2.378 -2.639", "H -0.802 -2.225 2.562", "H 0.788 -0.408 2.813", "H -1.459 -0.191 3.706", "H 2.403 2.894 -1.083", "H 2.575 0.473 -1.080", "H 2.839 1.712 0.989"], "the reactants' complex": ["Si -1.894 2.666 -2.436", "O -1.527 1.554 -1.272", "Si -0.597 0.303 -0.829", "O 0.082 -0.359 -2.138", "Si 1.383 -1.077 -2.854", "O 0.574 0.854 0.171", "Si 0.982 2.201 1.049", "O -1.467 -0.846 -0.081", "O -1.957 -0.478 2.468", "O 1.939 -1.553 1.294", "O 0.542 -0.692 3.500", "O 0.000 -3.224 0.222", "H -0.649 3.157 -3.073", "H -2.766 2.043 -3.459", "H -2.604 3.786 -1.779", "H 1.376 -0.709 -4.287", "H 1.271 -2.548 -2.709", "H 2.631 -0.603 -2.212", "H 2.263 1.906 1.726", "H 1.135 3.359 0.138", "H -0.075 2.487 2.047", "H -1.703 -0.696 0.888", "H -1.061 -0.537 2.895", "H -2.269 0.421 2.651", "H -0.611 -2.477 0.036", "H 1.739 -0.737 0.802", "H 0.621 -1.330 4.225", "H 1.091 -1.062 2.763", "H 0.222 -3.588 -0.649", "H 1.328 -2.221 0.901"], "saddle 1": ["Si -1.536 2.243 -1.885", "O -1.105 0.845 -1.124", "Si 0.329 0.295 -0.532", "O 1.129 -0.817 -1.443", "Si 2.438 -0.717 -2.441", "O 1.284 1.641 -0.892", "Si 2.175 2.751 -0.088", "O 0.553 0.285 1.087", "O 0.380 -3.304 1.413", "O -3.062 -0.955 1.575", "O -0.972 -1.518 -0.210", "O -0.706 -1.300 2.959", "H -2.990 2.154 -2.153", "H -1.270 3.425 -1.029", "H -0.811 2.395 -3.170", "H 3.637 -0.240 -1.711", "H 2.692 -2.085 -2.952", "H 2.168 0.188 -3.584", "H 2.711 3.712 -1.083", "H 1.353 3.495 0.901", "H 3.314 2.118 0.626", "H 0.092 -0.332 1.699", "H -0.025 -4.173 1.551", "H 0.050 -2.744 2.151", "H -3.823 -1.555 1.638", "H -3.443 -0.063 1.549", "H -0.497 -2.241 0.264", "H -1.761 -1.326 0.343", "H -1.639 -1.186 2.665", "H -0.665 -0.991 3.876"], "intermediate 1": ["Si -1.102 -2.933 0.958", "O -0.199 -1.569 0.748", "Si -0.304 -0.327 -0.344", "O -1.655 -0.967 -1.189", "Si -1.872 -1.489 -2.723", "O 0.694 -0.312 -1.663", "Si 2.272 -0.464 -2.088", "O -1.087 1.087 0.096", "O 0.774 0.672 3.280", "O -0.440 2.835 2.081", "O 1.792 2.993 0.443", "O 1.222 0.394 0.662", "H -2.507 -2.607 1.301", "H -1.076 -3.796 -0.248", "H -0.490 -3.672 2.089", "H -1.740 -0.384 -3.709", "H -0.910 -2.561 -3.092", "H -3.247 -2.042 -2.823", "H 2.917 -1.569 -1.336", "H 2.313 -0.769 -3.538", "H 3.014 0.796 -1.838", "H -1.988 1.133 -0.257", "H 0.254 1.486 3.086", "H 1.092 0.366 1.653", "H 0.136 0.045 3.654", "H -1.157 3.428 2.347", "H 1.030 3.227 1.020", "H 1.601 3.409 -0.412", "H 1.472 1.343 0.468", "H -0.808 2.247 1.376"], "saddle 2": ["Si -3.352 0.875 1.823", "O -2.220 0.865 0.651", "Si -0.844 -0.115 0.241", "O 0.657 -0.947 -0.146", "Si 1.110 -1.690 -1.537", "O -1.503 -0.571 -1.227", "Si -2.904 -0.173 -1.993", "O -1.054 -1.034 1.626", "O 2.515 -1.009 1.828", "O 0.100 1.358 0.259", "O 2.212 1.897 -0.769", "O 4.143 0.599 0.401", "H -4.324 1.954 1.509", "H -4.100 -0.407 1.903", "H -2.771 1.156 3.164", "H 2.505 -2.159 -1.334", "H 0.271 -2.873 -1.853", "H 1.101 -0.768 -2.702", "H -2.973 1.278 -2.294", "H -4.100 -0.568 -1.210", "H -2.911 -0.923 -3.273", "H -0.390 -1.729 1.737", "H 2.799 -1.929 1.938", "H 1.810 -1.036 1.131", "H -0.406 2.167 0.435", "H 1.132 1.578 -0.246", "H 2.210 1.657 -1.711", "H 2.986 1.401 -0.338", "H 3.643 -0.022 0.997", "H 4.659 1.170 0.990"], "intermediate 2": ["Si -2.913 1.525 1.359", "O -2.033 0.503 0.464", "Si -0.496 -0.107 -0.113", "O 1.058 -0.765 -0.730", "Si 1.212 -1.909 -1.912", "O -1.285 -1.101 -1.209", "Si -2.883 -1.320 -1.537", "O -0.080 -0.703 1.417", "O 3.149 0.130 0.325", "O 0.027 1.431 -0.590", "O 2.455 2.550 -0.172", "O 2.292 -0.404 2.687", "H -4.356 1.351 1.048", "H -2.716 1.282 2.816", "H -2.542 2.942 1.081", "H 2.677 -2.125 -2.053", "H 0.600 -3.209 -1.547", "H 0.695 -1.462 -3.227", "H -3.631 -1.847 -0.370", "H -2.943 -2.333 -2.622", "H -3.533 -0.079 -2.024", "H -0.778 -0.571 2.074", "H 2.964 -0.051 1.314", "H 2.302 -0.278 -0.149", "H -0.634 2.124 -0.453", "H 1.546 2.219 -0.397", "H 2.817 2.911 -0.996", "H 3.033 1.133 0.169", "H 1.395 -0.585 2.300", "H 2.601 -1.251 3.044"], "saddle 3": ["Si 1.618 1.656 -1.237", "O 1.124 0.424 -0.271", "Si -0.313 0.305 0.739", "O -0.651 1.924 0.486", "Si -1.943 2.864 0.878", "O -1.791 0.047 1.617", "Si -2.213 -0.401 3.125", "O -0.914 -0.831 -0.443", "O 1.897 -2.784 -2.562", "O 0.592 -0.208 2.053", "O -0.154 -1.197 -2.700", "O 2.806 -1.708 -0.268", "H 2.796 1.157 -1.994", "H 2.045 2.849 -0.463", "H 0.583 2.068 -2.218", "H -3.188 2.390 0.226", "H -1.638 4.228 0.378", "H -2.157 2.939 2.344", "H -1.624 0.480 4.167", "H -3.693 -0.311 3.232", "H -1.815 -1.802 3.426", "H -1.802 -1.183 -0.273", "H 2.310 -2.454 -1.718", "H 2.592 -2.241 0.513", "H 0.639 -1.835 -2.702", "H 1.547 -0.185 1.905", "H 2.556 -2.620 -3.254", "H -0.534 -1.015 -1.548", "H -0.863 -1.622 -3.210", "H 2.188 -0.934 -0.230"], "intermediate 3": ["Si 0.670 1.955 -2.686", "O -0.433 1.325 -1.662", "Si -0.435 0.225 -0.345", "O -1.487 -0.848 -1.048", "Si -2.225 -0.844 -2.522", "O -1.026 1.310 0.761", "Si -1.468 2.891 0.611", "O -0.578 -1.054 1.217", "O 0.584 -3.417 0.653", "O 2.552 -1.666 1.430", "O 1.024 -0.346 3.325", "O 1.187 -0.070 -0.411", "H 1.335 0.905 -3.502", "H 1.721 2.722 -1.968", "H -0.038 2.882 -3.606", "H -1.242 -0.821 -3.631", "H -3.153 0.304 -2.663", "H -3.005 -2.102 -2.605", "H -2.608 3.052 -0.324", "H -0.338 3.740 0.160", "H -1.889 3.340 1.961", "H -0.078 -0.768 2.021", "H -0.264 -1.977 1.016", "H 1.436 -3.018 0.939", "H 3.519 -1.613 1.477", "H 2.208 -1.228 2.240", "H 0.814 -0.683 4.211", "H 1.169 0.607 3.441", "H 1.632 -0.660 0.233", "H 0.418 -4.142 1.276"], "saddle 4": ["Si 2.568 -1.997 1.082", "O 1.137 -1.179 1.177", "Si 0.450 0.023 0.304", "O 1.715 0.417 -0.726", "Si 2.718 1.672 -1.045", "O -0.654 -0.449 -0.814", "Si -0.706 -0.400 -2.462", "O -1.258 -0.415 1.699", "O -3.319 0.960 0.527", "O -1.675 -3.128 1.557", "O 0.285 1.516 1.004", "O -1.672 2.972 -0.463", "H 2.560 -3.006 2.166", "H 2.694 -2.678 -0.229", "H 3.715 -1.077 1.271", "H 3.672 1.238 -2.094", "H 1.958 2.848 -1.539", "H 3.479 2.072 0.166", "H -0.489 0.982 -2.955", "H -2.055 -0.859 -2.864", "H 0.315 -1.300 -3.052", "H -1.433 -1.387 1.672", "H -3.964 1.371 1.122", "H -2.815 1.713 0.134", "H -0.975 -3.596 2.039", "H -1.556 -3.401 0.634", "H -2.071 0.018 1.334", "H -0.257 1.547 1.807", "H -1.495 2.921 -1.415", "H -0.871 2.602 -0.038"], "the products' complex": ["Si 3.088 0.992 0.881", "O 1.765 1.258 -0.067", "Si 0.317 0.795 -0.612", "O 0.132 1.279 -2.148", "Si 0.841 1.828 -3.533", "O 0.214 -0.837 -0.564", "Si -0.285 -2.119 -1.491", "O -3.146 0.235 0.347", "O -2.563 -2.024 1.738", "O -0.206 1.077 3.071", "O -0.817 1.446 0.353", "O 0.091 -1.579 2.324", "H 2.868 1.605 2.212", "H 4.255 1.620 0.223", "H 3.309 -0.465 1.032", "H 1.713 0.772 -4.100", "H -0.239 2.159 -4.488", "H 1.648 3.036 -3.238", "H 0.558 -2.213 -2.705", "H -1.702 -1.936 -1.880", "H -0.132 -3.336 -0.665", "H -3.405 -0.009 -0.555", "H -2.607 -2.840 1.217", "H -1.607 -1.925 1.980", "H -0.415 1.356 2.152", "H 0.618 1.538 3.291", "H 0.363 -1.451 1.398", "H -1.732 1.024 0.334", "H 0.046 -0.661 2.684", "H -2.969 -0.627 0.810"]}, "run_times": ["search by a learned potential (OrbMol-v2) plus a model of solvation (30 atoms): 1,074 s on 32 vCPUs (AMD EPYC).", "convergence of saddles, with the descents to their ends, by B3LYP-D4 in C-PCM water, in PySCF, 7 runs (30 atoms): 668 to 1,209 s each on 16 vCPUs (AMD EPYC, Intel Xeon).", "relaxation of the lowest candidates by B3LYP-D4 in C-PCM water, in PySCF, 5 runs (30 atoms): 455 to 559 s each on 16 vCPUs (AMD EPYC, Intel Xeon).", "vibrations by B3LYP-D4 in C-PCM water, in PySCF, 9 runs (30 atoms): 588 to 880 s each on 32 vCPUs (AMD EPYC, Intel Xeon).", "def2-TZVPD single points in PySCF, in four functionals in SMD water, and in ωB97M-V also in C-PCM and a vacuum, 12 runs (30 atoms): 645 to 879 s each on 8 vCPUs (AMD EPYC, Intel Xeon).", "search by a learned potential (OrbMol-v2) plus a model of solvation, 2 runs (12 to 18 atoms): 213 to 287 s each on 16 vCPUs (AMD EPYC).", "relaxation of the lowest candidates by B3LYP-D4 in C-PCM water, in PySCF (18 atoms): 395 s on 8 vCPUs (AMD EPYC).", "vibrations by B3LYP-D4 in C-PCM water, in PySCF (18 atoms): 315 s on 16 vCPUs (AMD EPYC).", "relaxation of the lowest candidates by B3LYP-D4 in C-PCM water, in PySCF, 2 runs (3 to 12 atoms): 17 to 133 s each on 4 vCPUs (AMD EPYC).", "vibrations by B3LYP-D4 in C-PCM water, in PySCF, 2 runs (3 to 12 atoms): 7 to 235 s each on 4 vCPUs (AMD EPYC, Intel Xeon).", "search by a learned potential (OrbMol-v2) plus a model of solvation (3 atoms): 10 s on 4 vCPUs (AMD EPYC).", "def2-TZVPD single points in PySCF, in four functionals in SMD water, and in ωB97M-V also in C-PCM and a vacuum, 3 runs (3 to 18 atoms): 18 to 286 s each on 4 vCPUs (AMD EPYC)."]}